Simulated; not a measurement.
{"formula": "Bi6MnSe10", "space_group": "R-3m", "property": "band gap", "method": {"name": "HSE06, without phonons or spin–orbit coupling", "program": "dft", "known_error": "In our tests on 44 magnetic insulators of 3d metals, HSE06 missed the measured gap, mostly an edge of absorption, by 0.7 eV on average, and was usually too wide."}, "notes": ["Spin–orbit coupling, which is left out, may narrow or close this gap.", "In our tests on 266 insulators with bismuth, it took 0.45 eV off the gap in the median, and up to 1.7.", "HSE06 with spin–orbit coupling isn't set up here for magnets.", "The remaining notes are on the crystal's structure and ground state.", "r²SCAN+rVV10 can choose the wrong magnetic order, or give one to a crystal that really has none."], "caution": "The crystal's structure or ground state is in some doubt; see the notes after the results.", "structure": {"cell": {"a": 4.109, "c": 97.428}, "sites": [["Bi", "6c", 0, 0, 0.2372], ["Bi", "6c", 0, 0, 0.2983], ["Bi", "6c", 0, 0, 0.4694], ["Mn", "3a", 0, 0, 0], ["Se", "6c", 0, 0, 0.051], ["Se", "6c", 0, 0, 0.1161], ["Se", "6c", 0, 0, 0.1811], ["Se", "6c", 0, 0, 0.3478], ["Se", "6c", 0, 0, 0.4133]], "relaxed_in": "r²SCAN+rVV10", "starting_structure": "a guess, made by putting other elements into another crystal's structure, and relaxing or resizing it with learned potentials"}, "values": {"band_gap_eV": 0.88, "gap_type": "direct", "valence_top_at": "Γ", "conduction_bottom_at": "Γ", "least_direct_gap_eV": 0.88, "band_gap_with_spin_orbit_eV": null}, "ground_state": {"method": "r²SCAN+rVV10", "program": "dft", "energy_above_hull_meV_per_atom": 8, "band_gap_eV": 0.69, "magnetic_order": "ferromagnetic", "kind_of_order_is_decided_in_this_method": false}, "notes_on_the_results": {"notes": ["Both edges belong to the minority spin.", "The remaining notes are on the crystal's structure and ground state.", "The magnetic order is undecided, since the lowest states are too close to rank with confidence.", "A further run with spin–orbit coupling ended with markedly other moments than the ground state's, which may or may not be the coupling's doing."]}, "run_times": {"this_property": ["HSE06 single point with band energies (17 atoms, 25 k-points, bands at 6 k-points, spin-polarised): 2.4 min on 16 vCPUs (AMD EPYC).", "PBEsol+U single point, 2 runs (17 atoms, 16 k-points, spin-polarised): 16 s each on 4 vCPUs (AMD EPYC).", "PBEsol+U search for the lowest filling of the orbitals (17 atoms, 16 k-points, spin-polarised, light settings): 43 s on 4 vCPUs (AMD EPYC).", "HSE06 single point with band energies (17 atoms, 25 k-points, bands at 6 k-points, spin-polarised): 6.3 min on 32 vCPUs (AMD EPYC).", "Together these used 4.1 vCPU-hours."]}}